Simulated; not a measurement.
{"formula": "Fr2P3", "space_group": "Fmmm", "property": "band gap", "method": {"name": "HSE06, without phonons or spin–orbit coupling, but for the values that name the coupling", "program": "dft", "known_error": "In our tests on 150 semiconductors to which it gave 1 to 4 eV, HSE06 missed the measured gap by 0.3 eV on average, and was up to about 1 eV too narrow in ionic ones."}, "notes": ["The change that spin–orbit coupling makes to the gap is from HSE06 made self-consistent with it.", "Coordinates of k are in the reciprocal axes of the conventional cell.", "The remaining notes are on the crystal's structure and ground state.", "Nearly all the compounds of Fr from which the hull is built are copies of like elements' compounds, so a missing competing phase is likelier than usual."], "values": {"band_gap_eV": 1.36, "gap_type": "direct", "valence_top_at": "zone-boundary point k = (0, 1, 0)", "conduction_bottom_at": "zone-boundary point k = (0, 1, 0)", "least_direct_gap_eV": 1.36, "band_gap_with_spin_orbit_eV": 1.37, "least_direct_gap_with_spin_orbit_eV": 1.37}, "structure": {"cell": {"a": 9.55, "b": 10.189, "c": 15.083}, "sites": [["Fr", "8f", 0.25, 0.25, 0.25], ["Fr", "8h", 0, 0.2106, 0], ["P", "8i", 0, 0, 0.3564], ["P", "16n", 0.1944, 0, 0.4287]], "relaxed_in": "r²SCAN+rVV10", "starting_structure": "a guess, made by putting other elements into another crystal's structure, with its cell estimated from like compounds, by learned potentials and a fit to DFT's volumes"}, "ground_state": {"method": "r²SCAN+rVV10", "program": "dft", "energy_above_hull_meV_per_atom": 0, "band_gap_eV": 0.96, "band_gap_with_spin_orbit_eV": 0.97, "magnetic_order": "none"}, "run_times": {"this_property": ["HSE06 single point with band energies (10 atoms, 45 k-points, bands at 5 k-points): 34 s on 32 vCPUs (Intel Xeon).", "HSE06 single point (10 atoms, 16 k-points): 18 s on 16 vCPUs (AMD EPYC).", "HSE06+SOC single point (10 atoms, 16 k-points): 7.2 min on 32 vCPUs (Intel Xeon).", "Together these used 4.2 vCPU-hours."]}}